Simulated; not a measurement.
{"series": "Core-level shifts of Zn in rutile SnO₂", "what_changes": "its site, its partner and the charge", "about": "These values are gathered from the members' own records, and the series may have further members that aren't given here. A pair of members is compared in the methods that have both. The methods disagree on it if two put it in opposite orders, each by more than any stated margin, and it's otherwise too close to tell if one is within that margin. Signs are counted likewise. A percentage is null where the mean size is within the margin. Agreement between methods doesn't show that they're right.", "quantities": [{"quantity": "its Zn 2p shift, against the line of Zn_Sn(-2) in the same crystal, in eV", "methods_and_checks": ["Each is a ΔSCF shift in VASP, with a whole core hole, on r²SCAN's structure in a cell of 120 sites, and is positive for a higher binding energy. A small v is a vacancy. This method missed its lab check: r²SCAN's shifts of hosts' atoms were a mean 56% off those measured for the same bonds at surfaces, at interfaces and in films, mostly too large at charged defects and too small at neutral ones, and its shifts of guests were 89% off. That of Si–H in silicon had the wrong sign, and no metal's line was checked."], "members": [{"member": "F_O–Zn_Sn(-1)", "note": "The Zn has 5 O at 1.99 to 2.11 Å and 1 F at 2.37 Å.", "r²SCAN": 0.7, "HSE06": 0.72, "PBEsol": 0.67}, {"member": "N_O–Zn_Sn(+3)", "note": "The Zn has 4 O at 1.85 to 2.13 Å.", "r²SCAN": 2.55, "HSE06": 2.58, "PBEsol": 2.47}, {"member": "Nb_Sn–Zn_Sn(-1)", "note": "The Zn has 6 O at 2.04 to 2.32 Å.", "r²SCAN": 0.95, "HSE06": 0.96, "PBEsol": 0.9}, {"member": "Sb_Sn–Zn_Sn(-1)", "note": "The Zn has 6 O at 2.07 to 2.18 Å.", "r²SCAN": 0.56, "HSE06": 0.56, "PBEsol": 0.52}, {"member": "Ta_Sn–Zn_Sn(-1)", "note": "The Zn has 6 O at 2.04 to 2.30 Å.", "r²SCAN": 0.89, "HSE06": 0.9, "PBEsol": 0.84}, {"member": "Zn_Sn–H_i(-1)", "note": "The Zn has 6 O at 1.97 to 2.35 Å.", "r²SCAN": 0.72, "HSE06": 0.73, "PBEsol": 0.68}, {"member": "Zn_Sn–v_O(0)", "note": "The Zn has 5 O at 1.96 to 2.10 Å.", "r²SCAN": 1.18, "HSE06": 1.21, "PBEsol": 1.14}], "agreement": {"margin": 0.1, "all methods": {"on_each_member's_sign": {"agree": 7, "disagree": 0}, "on_each_pair's_order": {"agree": 19, "disagree": 0, "too_close_to_tell": 2}}, "HSE06 against r²SCAN": {"on_each_member's_sign": {"agree": 7, "disagree": 0}, "on_each_pair's_order": {"agree": 19, "disagree": 0, "too_close_to_tell": 2}, "mean_difference": 0.0157, "mean_absolute_difference_as_percent_of_the_mean_size": 1.5, "mean_absolute_difference_in_changes_between_members_as_percent_of_their_mean_size": 2.0}, "PBEsol against r²SCAN": {"on_each_member's_sign": {"agree": 7, "disagree": 0}, "on_each_pair's_order": {"agree": 19, "disagree": 0, "too_close_to_tell": 2}, "mean_difference": -0.0471, "mean_absolute_difference_as_percent_of_the_mean_size": 4.4, "mean_absolute_difference_in_changes_between_members_as_percent_of_their_mean_size": 2.5}}}]}